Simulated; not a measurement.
{"material": "P6/mmm TaB₂(0001) on Ibam SiS₂(100)", "family": "metals on semiconductors and insulators", "design": {"substrate": "SiS2", "film": "TaB2", "fit": 1}, "method": "One abrupt interface between two stoichiometric slabs in vacuum, at 0 K, with the film strained to the substrate. Indices are on the axes of each space group's standard setting. Each crystal was relaxed beforehand in r²SCAN+rVV10 in VASP. The learned potential PET-MAD ranked its faces and endings, and with D3 chose the arrangement, and but for magnetic metals and some other magnets set the film's thinning and inner displacements and each slab's far face, which DFT holds as they are. r²SCAN+rVV10 in our DFT code (PAW, 480 eV, dipole correction) relaxed up to 6 Å on each side of the interface, and the same atoms of each slab alone, for up to three pairs of endings. The values are those of the pair with the highest work of separation less the cost of its two cuts, which is the potential's less what the bare slabs gain in DFT. Band edges are those of the unstrained bulk crystals in HSE06, plus any spin–orbit shift from r²SCAN in VASP, lined up by the atoms' potentials in each slab's middle, and followed to the interface along any field there.", "check_against_measurements": {"summary": "The barriers were compared with published measurements on 249 pairs, whatever face was measured and with a pair's two barriers related by its measured gap, and were 0.45 eV off for electrons and 0.53 for holes (root mean square), with the largest misses on wide gaps. Their differences between two substrates under one metal beat predicting none, though for electrons only narrowly without the gaps of over 5 eV, but those between two metals on one substrate didn't: they were 0.44 eV off against 0.38, though 70% of those measured at 0.2 eV or more had the right sign. The works were compared with those of 62 pairs, mostly from liquid drops on ceramics or glass and then raised by 28% (the median by which the solid metals' calculated surface energies exceed their liquids' measured surface tensions), and were 0.76 J/m² too high on average, most of all on nitrides, SiC and diamond, and their differences were worse than predicting none (1.04 against 0.54 J/m²). The dipole is unchecked. Where two metals' barriers were calculated to differ by 0.65 eV or more, the measured difference was typically a third of that, so a ranking of metals is the calculation's, and may not hold in real contacts. The 25 electron barriers that were calculated at 0.6 eV or less, with 1.5 eV or more for holes, were 0.5 eV too low on average. About a fifth of the library was added after this comparison: most of its magnets, ordered alloys and semimetals, every crystal of over 24 atoms, and those with Pr, Nd or a noble gas. Eleven electron barriers with those metals, seven of them Cr's, were then 0.77 eV off, or 0.43 without Cr on BN, which was 2.2 eV too low. Three more were stopped unfinished.", "properties": {"electron barrier": {"bar": "missed, with an error in a change of substrate of 0.63 eV, against a bar of 0.40 and 1.31 for predicting no change", "least_change_taken_as_resolved": "0.65 eV"}, "hole barrier": {"bar": "missed, with an error in a change of substrate of 0.80 eV, against a bar of 0.40 and 1.71 for predicting no change", "least_change_taken_as_resolved": "0.8 eV"}}, "failed": {"a barrier's change between two metals on one substrate": "an error of 0.44 eV, against a bar of 0.40 and 0.38 for predicting no change", "work of separation": "an error in a change of 1.04 J/m², against a bar of 0.45 and 0.54 for predicting no change"}}, "known_limit": "Against measurements of liquid metals on crystals with a gap, this method's works of separation did worse than predicting no change. They are those of ideal, clean faces, and can be many times the measured ones, above all on diamond, SiC and nitrides. Our DFT code often warns that a k-mesh, which is shifted off Γ, lacks the crystal's symmetry. For 107 bulk crystals with that warning, the HSE06 gaps were within 0.1 eV of VASP's. Its effect on the slabs is untested.", "warnings": ["Nothing tests how far the two crystals would react in time, or whether this interface could be grown. Other faces, endings or oxygen contents can give very different values."], "caution": "Some of these results are doubtful; see the notes after them.", "substrate": {"formula": "SiS2", "space_group": "Ibam", "lattice_lengths_A": [5.58, 9.494, 5.525], "face": "(100)", "cells_in_the_ending": 1, "outer_planes_before_relaxing": "S₂, Si₂ at 1.2 Å, S₂ at 2.3 Å, S₂ at 2.8 Å", "on_the_relaxed_bare_face": "each element's outermost atom lies at a depth of 0.0 Å for S and 1.2 Å for Si", "hse06_gap_eV": 3.88, "r2scan_rvv10_gap_without_spin_orbit_coupling_eV": 3.13, "spin_orbit_coupling_included": false, "bare_ionisation_energy_eV": 6.87, "bare_electron_affinity_eV": 3.0}, "film": {"formula": "TaB2", "space_group": "P6/mmm", "lattice_lengths_A": [3.082, 3.082, 3.31], "face": "(0001)", "cells_in_the_ending": 1, "outer_planes_before_relaxing": "Ta, B₂ at 1.7 Å", "on_the_relaxed_bare_face": "each element's outermost atom lies at a depth of 0.0 Å for Ta and 1.4 Å for B", "note": "The lattice lengths are the unstrained crystal's, and the bare levels the strained film's.", "bare_work_function_eV": 4.91}, "fit": "6 cells of TaB₂(0001) on 1 of SiS₂(100), with [1-100] along [001], in 52.4 Å² and 114 atoms; the film is strained by +3.5% and +2.7% in the plane and −1.7% along its normal", "values": {"electron_barrier_eV": 2.34, "hole_barrier_eV": 1.53, "work_of_separation_J_per_m2": 2.2, "shortest_distance_across_A": 2.38, "interface_dipole_eV": -0.43}, "standard_errors": {}, "definitions": {"electron_barrier_eV": "The substrate's conduction edge less the Fermi level.", "hole_barrier_eV": "The Fermi level less the substrate's valence edge.", "work_of_separation_J_per_m2": "The energy to part the interface into two relaxed slabs, with the film still strained.", "shortest_distance_across_A": "The shortest distance between an atom of the substrate and one of the film.", "interface_dipole_eV": "How far joining raises the film's levels against the substrate's, from where a common vacuum level puts them."}, "search": ["the learned potential PET-MAD, with D3's dispersion, relaxed 32 placings of 2 pairs of endings, and has a work of separation of 2.31 J/m² for this one", "SiS₂ ends, before relaxing and in one cell of its face, in S₂, Si₂ at 1.2 Å, S₂ at 2.3 Å, S₂ at 2.8 Å", "TaB₂ ends, before relaxing and in one cell of its face, in Ta, B₂ at 1.7 Å"], "other_endings": [], "bonding": "shortest distance across 2.38 Å (Ta–S, the film's atom first); contacts within 1.17 times their covalent radii and 0.7 Å of both atoms' shortest: Ta–S 11.4 per nm² at 2.38–2.67 Å, Ta–Si 7.6 per nm² at 2.65–2.71 Å", "structure": {"cell_A": [[5.525, 0.0, 0.0], [0.0, 9.494, 0.0], [0.0, 0.0, 44.8]], "symbols": "S S Si Si S S S S Si Si S S S S Si Si S S S S Si Si S S S S Si Si S S S S Si Si S S S S Si Si S S B B Ta B B Ta B B Ta B B Ta B B Ta B B Ta B B Ta B B Ta B B Ta B B Ta B B Ta B B Ta B B Ta B B Ta B B Ta B B Ta B B Ta B B Ta B B Ta B B Ta B B Ta B B Ta B B Ta B B Ta", "substrate_atoms": 42, "positions_from_the_learned_potential_A": [[2.78, 8.35, 6.53], [0.02, 1.13, 6.53], [1.4, 9.48, 7.69], [4.16, 9.48, 7.69], [2.78, 1.13, 8.85], [0.02, 8.33, 8.84], [0.01, 3.62, 9.39], [2.77, 5.87, 9.4], [4.15, 4.74, 10.57], [1.39, 4.74, 10.57], [0.01, 5.87, 11.74], [2.77, 3.61, 11.73], [2.76, 8.37, 12.19], [-0.0, 1.13, 12.19], [1.38, 0.0, 13.36], [4.14, 0.0, 13.36], [2.76, 1.13, 14.53], [-0.0, 8.37, 14.53], [-0.0, 3.62, 14.98], [2.76, 5.88, 14.98], [4.14, 4.75, 16.15], [1.38, 4.75, 16.15], [-0.0, 5.88, 17.32], [2.76, 3.62, 17.32], [2.76, 8.37, 17.77], [-0.0, 1.13, 17.77], [1.38, 0.0, 18.94], [4.14, 0.0, 18.94], [2.76, 1.13, 20.11], [-0.0, 8.37, 20.11], [0.02, 3.64, 20.56], [2.79, 5.95, 20.6], [4.16, 4.76, 21.73], [1.4, 4.78, 21.72], [0.01, 5.85, 22.92], [2.77, 3.64, 22.88], [1.78, 8.67, 23.49], [4.54, 0.89, 23.48], [0.36, 9.43, 24.88], [3.12, 0.14, 24.88], [0.74, 2.76, 25.39], [3.5, 6.8, 25.39], [3.59, 0.83, 38.27], [2.67, 2.41, 38.27], [1.75, 0.83, 36.69], [3.59, 0.83, 35.08], [2.67, 2.41, 35.08], [1.75, 0.83, 33.48], [3.59, 0.83, 31.85], [2.67, 2.41, 31.85], [1.74, 0.82, 30.21], [3.59, 0.82, 28.55], [2.66, 2.4, 28.61], [1.73, 0.91, 26.98], [3.59, 3.99, 38.27], [2.67, 5.57, 38.27], [1.75, 3.99, 36.69], [3.59, 4.0, 35.08], [2.67, 5.58, 35.08], [1.75, 4.0, 33.48], [3.59, 4.0, 31.85], [2.67, 5.58, 31.85], [1.75, 3.99, 30.24], [3.59, 3.99, 28.65], [2.68, 5.59, 28.65], [1.75, 4.0, 27.17], [0.82, 2.41, 38.27], [5.43, 3.99, 38.27], [4.51, 2.41, 36.69], [0.83, 2.41, 35.08], [5.43, 4.0, 35.08], [4.51, 2.41, 33.48], [0.83, 2.41, 31.85], [5.43, 4.0, 31.85], [4.51, 2.39, 30.22], [0.82, 2.41, 28.63], [5.45, 3.98, 28.65], [4.53, 2.47, 27.13], [3.59, 7.16, 38.27], [2.67, 8.74, 38.27], [1.75, 7.16, 36.69], [3.59, 7.16, 35.08], [2.67, 8.74, 35.08], [1.75, 7.16, 33.48], [3.59, 7.16, 31.85], [2.67, 8.74, 31.85], [1.75, 7.18, 30.22], [3.59, 7.16, 28.63], [2.66, 8.75, 28.56], [1.77, 7.1, 27.13], [0.82, 5.58, 38.27], [5.43, 7.16, 38.27], [4.51, 5.57, 36.69], [0.83, 5.58, 35.08], [5.43, 7.16, 35.08], [4.51, 5.58, 33.48], [0.83, 5.58, 31.85], [5.43, 7.16, 31.85], [4.51, 5.58, 30.24], [0.83, 5.58, 28.65], [5.42, 7.17, 28.61], [4.51, 5.56, 27.17], [0.82, 8.74, 38.27], [5.43, 0.83, 38.27], [4.51, 8.74, 36.69], [0.83, 8.74, 35.08], [5.43, 0.83, 35.08], [4.51, 8.74, 33.48], [0.83, 8.74, 31.85], [5.43, 0.83, 31.85], [4.51, 8.75, 30.21], [0.82, 8.75, 28.55], [5.42, 0.82, 28.56], [4.49, 8.66, 26.98]], "relaxed_positions_A": [[2.78, 8.35, 6.53], [0.02, 1.13, 6.53], [1.4, 9.48, 7.69], [4.16, 9.48, 7.69], [2.78, 1.13, 8.85], [0.02, 8.33, 8.84], [0.01, 3.62, 9.39], [2.77, 5.87, 9.4], [4.15, 4.74, 10.57], [1.39, 4.74, 10.57], [0.01, 5.87, 11.74], [2.77, 3.61, 11.73], [2.76, 8.37, 12.19], [0.0, 1.13, 12.19], [1.38, 0.0, 13.36], [4.14, 0.0, 13.36], [2.76, 1.13, 14.53], [0.0, 8.37, 14.53], [0.0, 3.62, 14.98], [2.76, 5.88, 14.98], [4.14, 4.75, 16.15], [1.38, 4.75, 16.15], [0.0, 5.88, 17.32], [2.76, 3.62, 17.32], [2.76, 8.37, 17.77], [0.0, 1.13, 17.77], [1.38, 0.0, 18.94], [4.14, 0.0, 18.94], [2.76, 1.13, 20.11], [0.0, 8.37, 20.11], [0.02, 3.62, 20.57], [2.78, 5.92, 20.59], [4.16, 4.76, 21.73], [1.4, 4.78, 21.73], [0.01, 5.88, 22.91], [2.77, 3.65, 22.9], [1.82, 8.67, 23.46], [4.59, 0.89, 23.46], [0.38, 9.39, 24.85], [3.14, 0.17, 24.85], [0.71, 2.79, 25.4], [3.47, 6.77, 25.4], [3.58, 0.82, 38.26], [2.67, 2.4, 38.25], [1.74, 0.82, 36.67], [3.59, 0.83, 35.07], [2.67, 2.41, 35.07], [1.75, 0.83, 33.46], [3.59, 0.83, 31.83], [2.67, 2.41, 31.83], [1.75, 0.83, 30.21], [3.59, 0.81, 28.53], [2.65, 2.41, 28.59], [1.73, 0.9, 26.98], [3.58, 3.99, 38.26], [2.67, 5.57, 38.25], [1.74, 3.99, 36.67], [3.59, 3.99, 35.07], [2.67, 5.57, 35.07], [1.75, 3.99, 33.46], [3.59, 3.99, 31.83], [2.67, 5.57, 31.83], [1.74, 4.0, 30.23], [3.59, 3.98, 28.63], [2.69, 5.6, 28.63], [1.75, 4.01, 27.16], [0.82, 2.41, 38.26], [5.43, 3.99, 38.25], [4.51, 2.4, 36.67], [0.82, 2.41, 35.07], [5.43, 3.99, 35.07], [4.51, 2.41, 33.46], [0.82, 2.41, 31.83], [5.43, 3.99, 31.83], [4.51, 2.38, 30.22], [0.82, 2.41, 28.62], [5.45, 3.96, 28.63], [4.52, 2.46, 27.13], [3.58, 7.15, 38.26], [2.67, 8.73, 38.25], [1.74, 7.15, 36.67], [3.59, 7.15, 35.07], [2.67, 8.74, 35.07], [1.75, 7.16, 33.46], [3.59, 7.16, 31.83], [2.67, 8.74, 31.83], [1.74, 7.18, 30.22], [3.59, 7.15, 28.62], [2.66, 8.75, 28.54], [1.76, 7.11, 27.13], [0.82, 5.57, 38.26], [5.43, 7.15, 38.25], [4.51, 5.57, 36.67], [0.82, 5.57, 35.07], [5.43, 7.15, 35.07], [4.51, 5.57, 33.46], [0.82, 5.57, 31.83], [5.43, 7.15, 31.83], [4.5, 5.56, 30.23], [0.83, 5.59, 28.63], [5.42, 7.15, 28.59], [4.51, 5.55, 27.16], [0.82, 8.74, 38.26], [5.43, 0.82, 38.25], [4.51, 8.73, 36.67], [0.82, 8.74, 35.07], [5.43, 0.83, 35.07], [4.51, 8.74, 33.46], [0.82, 8.74, 31.83], [5.43, 0.83, 31.83], [4.51, 8.73, 30.21], [0.82, 8.76, 28.53], [5.42, 0.82, 28.54], [4.49, 8.66, 26.98]], "largest_force_eV_per_A": 0.017}, "notes_on_the_results": {"warnings": ["The joined cell has rearranged, moving an atom of S in SiS₂ by 2.7 Å, and another search could end elsewhere.", "The crystals have begun to react or mix, and the values include that. These atoms have lost at least half of their shortest bonds to their own crystal, and are bonded to the other: 2 Si of SiS₂ (from S to Ta) and 2 S of SiS₂ (from Si to Ta)."]}, "run_times": ["structure search with the learned potential PET-MAD and D3 (114 atoms): 261 s on 16 vCPUs (Intel Xeon).", "r²SCAN+rVV10 potentials and edges of a bulk crystal in our DFT code (6 atoms): 4 s on 16 vCPUs (AMD EPYC).", "HSE06 band edges of a bulk crystal in our DFT code (6 atoms): 7 s on 16 vCPUs (AMD EPYC).", "r²SCAN+rVV10 relaxation of a slab in our DFT code, 3 runs (42 to 114 atoms): 44 to 177 s each on 16 vCPUs (AMD EPYC, Intel Xeon).", "r²SCAN+rVV10 single point of a slab in our DFT code, 3 runs (42 to 114 atoms): 46 to 158 s each on 16 vCPUs (Intel Xeon)."]}